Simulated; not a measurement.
{"formula": "CsKPbO3", "space_group": "C2/c", "property": "orbital make-up of the electronic states", "method": {"name": "r²SCAN, with Löwdin's projections of the states", "program": "our DFT code", "known_error": "In our tests on 61 crystals, our DFT code and VASP agreed within 0.05 eV on a centre and 1 point on a share nine times in ten, but another choice of orbitals often changes a share by 10 to 60% of itself, and typically moves a centre by 0.1 eV, or by 0.3 for an early metal's d and 0.7 for a metal's p."}, "notes": ["Our DFT code projects the states on free atoms' orbitals, made orthogonal by Löwdin's method, and our own script averages over energy, so counts and shares are approximate.", "A shell's centre is the mean energy of the middle 80% of its filled states, over all its element's atoms, and its marks are the means around their 10% and 90% points. Its count includes its share of the bonds, so a formally empty shell has one too.", "What a shell has below the lowest energy that is counted, as in the 2s bands of N, O and F, is left out, so its count can be short.", "Energies are from the valence-band top, and states are counted down to −12 eV, or −17 for Cs 5p, K 3p and Pb 6s. A shell may have gaps between its marks, so its centre is a mean and needn't be a level. Weight in a distant band can pull a mark far out, and the centre too.", "The shares of the highest filled and the lowest empty state are means over any states that are degenerate with them. Those within 0.3 eV can differ, since a flatter band nearby can outweigh that state.", "The empty d shell of Cs isn't projected on, so the other atoms' shares take in part of that weight.", "These states are calculated without spin–orbit coupling, which would split Cs 5p and Pb 6p.", "The remaining notes are on the crystal's structure and ground state.", "The gap in r²SCAN is typically 20 to 30% too narrow, by our tests."], "caution": "Some of these results are doubtful; see the notes after them.", "structure": {"cell": {"a": 6.503, "b": 12.722, "c": 6.103, "beta": 100.03}, "sites": [["Cs", "4e", 0, 0.243, 0.25], ["K", "4e", 0, 0.9165, 0.25], ["Pb", "4e", 0, 0.5544, 0.25], ["O", "4e", 0, 0.7145, 0.25], ["O", "8f", 0.2074, 0.4661, 0.4921]], "relaxed_in": "r²SCAN", "starting_structure": "a guess, made by putting other elements into another crystal's structure, and relaxing or resizing it with learned potentials"}, "values": {"filled_shells": {"Cs 5p": {"electrons_per_atom": 5.9, "centre_eV": -7.12, "lower_mark_eV": -7.4, "upper_mark_eV": -6.7}, "K 3p": {"electrons_per_atom": 6.0, "centre_eV": -11.87, "lower_mark_eV": -12.0, "upper_mark_eV": -11.8}, "Pb 6s": {"electrons_per_atom": 1.0, "centre_eV": -6.27, "lower_mark_eV": -7.2, "upper_mark_eV": -5.6}, "Pb 6p": {"electrons_per_atom": 1.0, "centre_eV": -2.47, "lower_mark_eV": -3.9, "upper_mark_eV": -1.5}, "O 2p": {"electrons_per_atom": 5.0, "centre_eV": -1.15, "lower_mark_eV": -3.7, "upper_mark_eV": -0.2}}, "shares_within_0.3_eV_of_the_valence_band_top_percent": {"O 2p": 94, "Pb 6p": 1, "the rest": 5}, "shares_within_0.3_eV_of_the_conduction_band_bottom_percent": {"O 2p": 42, "Pb 6s": 17, "Pb 6p": 1, "the rest": 40}, "shares_of_the_highest_filled_state_percent": {"O 2p": 94, "Pb 6p": 1, "the rest": 5}, "shares_of_the_lowest_empty_state_percent": {"O 2p": 39, "Pb 6s": 15, "the rest": 46}}, "ground_state": {"method": "r²SCAN", "program": "our DFT code", "energy_above_hull_meV_per_atom": 0, "magnetic_order": "none"}, "notes_on_the_results": {"notes": ["The highest energy at which Cs 5p holds most of the states is −6.62 eV, with no empty range between that and the next filled states. The highest energy at which K 3p holds most of the states is −11.72 eV, and the next band begins 4.15 eV above that.", "The rest of the states lies in shells that aren't named, such as most elements' outer s, or in no orbital, as between the atoms. At the conduction-band bottom it is so large that the named shells are a poor description. Most metals' empty p shells aren't projected on, so their neighbours' counts and shares take in part of that weight.", "The remaining notes are on the crystal's structure and ground state.", "Learned potentials relaxed some other structures of this formula and put them higher, and DFT didn't calculate them, so one may still be lower."]}, "run_times": {"this_property": ["Our DFT code, r²SCAN single point with density of states (12 atoms, 100 k-points, 900-point k-mesh for the density of states): 46 s on 16 vCPUs (Intel Xeon)."]}}